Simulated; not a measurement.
{"formula": "YAl2B28", "space_group": "P1", "property": "Bader charges", "method": {"name": "r²SCAN, with Bader's analysis of the density", "program": "our DFT code", "known_error": "In our tests on over 100 crystals, our DFT code's and VASP's mean charges of an element differed by 0.01 e in the median, and by about 0.3 e at most, in perchlorates, where our DFT code's match a calculation with all the electrons."}, "notes": ["Sites are numbered by element in the order of the structure's list, and are given only where an element's atoms differ by 0.05 e or more.", "A Bader charge is not an oxidation state: in a salt it's usually smaller, and in an alloy it also counts how the atoms share the space.", "Our own script averages the atoms' charges, and gives any maximum of the density on a bond between two like atoms of a non-metal or metalloid to those atoms.", "The remaining notes are on the crystal's structure and ground state.", "In an intermetallic compound, boride, carbide or silicide of a transition metal, the gap in r²SCAN can be too wide as well as too narrow."], "caution": "The crystal's structure or ground state is in some doubt; see the notes after the results.", "values": {"mean_charges_e": {"Y": 1.9, "Al": 2.2, "B": -0.22}, "charges_of_unlike_sites_e": {"Y1": 1.94, "Y2": 1.85, "Al1": 2.44, "Al2": 2.44, "Al3": 2.44, "Al4": 1.47, "B1": 0.0, "B2": -0.17, "B3": -0.22, "B4": -0.1, "B5": -0.08, "B6": -0.02, "B7": -0.14, "B8": -0.06, "B9": -0.12, "B10": -0.08, "B11": -0.39, "B12": -0.28, "B13": -0.71, "B14": 0.03, "B15": -0.15, "B16": -0.22, "B17": -0.17, "B18": -0.41, "B19": -0.12, "B20": -0.08, "B21": -0.45, "B22": -0.24, "B23": 0.01, "B24": -0.14, "B25": -0.08, "B26": -0.07, "B27": -0.68, "B28": -0.45, "B29": -0.93, "B30": -0.2, "B31": -0.65, "B32": -0.17, "B33": -0.19, "B34": 0.0, "B35": -0.4, "B36": -0.28, "B37": -0.12, "B38": -0.08, "B39": -0.19, "B40": -0.92, "B41": -0.21, "B42": -0.65, "B43": -0.15, "B44": 0.03, "B45": -0.45, "B46": -0.25, "B47": -0.13, "B48": -0.07, "B49": 0.01, "B50": -0.13, "B51": -0.17, "B52": -0.23, "B53": -0.14, "B54": -0.17, "B55": -0.2, "B56": 0.02}, "mean_basin_volumes_Å3": {"Y": 13.0, "Al": 5.3, "B": 8.0}}, "structure": {"cell": {"a": 7.227, "b": 7.249, "c": 10.932, "alpha": 103.43, "beta": 100.67, "gamma": 111.29}, "sites": [["Y", "1a", -0.0007, -0.0007, -0.0007], ["Y", "1a", 0.2007, 0.4984, 0.2992], ["Al", "1a", 0.5711, 0.202, 0.6298], ["Al", "1a", 0.5949, 0.4859, 0.8881], ["Al", "1a", 0.6121, 0.7667, 0.1566], ["Al", "1a", 0.9512, 0.4698, 0.5153], ["B", "1a", 0.2022, 0.6071, 0.7824], ["B", "1a", 0.1977, 0.1057, 0.2831], ["B", "1a", 0.2022, 0.2617, 0.4455], ["B", "1a", 0.2039, 0.7635, 0.9433], ["B", "1a", 0.2198, 0.1201, 0.5576], ["B", "1a", 0.221, 0.3717, 0.806], ["B", "1a", 0.2252, 0.6204, 0.0612], ["B", "1a", 0.2236, 0.8741, 0.3079], ["B", "1a", 0.2307, 0.3756, 0.9745], ["B", "1a", 0.2351, 0.8781, 0.4747], ["B", "1a", 0.3532, 0.6162, 0.9376], ["B", "1a", 0.3562, 0.1172, 0.4334], ["B", "1a", 0.3682, 0.2854, 0.7178], ["B", "1a", 0.3751, 0.689, 0.6929], ["B", "1a", 0.3826, 0.5296, 0.5379], ["B", "1a", 0.3749, 0.1906, 0.193], ["B", "1a", 0.3779, 0.0287, 0.0335], ["B", "1a", 0.3763, 0.7958, 0.2231], ["B", "1a", 0.399, 0.2901, 0.0582], ["B", "1a", 0.4045, 0.7935, 0.5598], ["B", "1a", 0.5198, 0.5296, 0.6877], ["B", "1a", 0.5131, 0.0292, 0.1907], ["B", "1a", 0.5603, 0.1982, 0.9757], ["B", "1a", 0.5602, 0.453, 0.2287], ["B", "1a", 0.5622, 0.9493, 0.728], ["B", "1a", 0.5707, 0.7035, 0.4811], ["B", "1a", 0.5683, 0.1862, 0.8172], ["B", "1a", 0.5723, 0.698, 0.3217], ["B", "1a", 0.6196, 0.7907, 0.9684], ["B", "1a", 0.6312, 0.7819, 0.8066], ["B", "1a", 0.6248, 0.2897, 0.4677], ["B", "1a", 0.6308, 0.033, 0.0595], ["B", "1a", 0.6421, 0.5354, 0.5614], ["B", "1a", 0.6282, 0.2814, 0.3093], ["B", "1a", 0.6754, 0.4516, 0.0978], ["B", "1a", 0.6866, 0.9552, 0.5987], ["B", "1a", 0.7911, 0.1907, 0.2289], ["B", "1a", 0.8025, 0.6964, 0.7294], ["B", "1a", 0.8145, 0.4556, 0.2538], ["B", "1a", 0.8222, 0.6888, 0.0691], ["B", "1a", 0.8188, 0.2937, 0.0945], ["B", "1a", 0.8219, 0.192, 0.5659], ["B", "1a", 0.8234, 0.9557, 0.7515], ["B", "1a", 0.829, 0.7963, 0.5951], ["B", "1a", 0.8414, 0.3679, 0.8488], ["B", "1a", 0.8388, 0.8665, 0.3533], ["B", "1a", 0.9608, 0.1072, 0.3129], ["B", "1a", 0.9678, 0.6113, 0.8126], ["B", "1a", 0.9715, 0.1093, 0.4802], ["B", "1a", 0.9734, 0.3659, 0.7272], ["B", "1a", 0.9759, 0.6096, 0.9792], ["B", "1a", 0.9736, 0.865, 0.23], ["B", "1a", 0.9944, 0.2223, 0.8417], ["B", "1a", 0.9923, 0.7235, 0.3434], ["B", "1a", 0.9961, 0.3803, 0.0039], ["B", "1a", 0.9971, 0.878, 0.5039]], "relaxed_in": "r²SCAN", "starting_structure": "a guess, made by putting other elements into another crystal's structure, and relaxing or resizing it with learned potentials"}, "ground_state": {"method": "r²SCAN", "program": "our DFT code", "energy_above_hull_meV_per_atom": 0, "magnetic_order": "none"}, "notes_on_the_results": {"notes": ["The remaining notes are on the crystal's structure and ground state.", "The crystal's relaxation moved far from the starting structure."]}, "run_times": {"this_property": ["Our DFT code, r²SCAN single point with Bader charges (62 atoms, 100 k-points): 59 s on 16 vCPUs (AMD EPYC)."]}}